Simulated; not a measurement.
{"formula": "La3Rh8Pd", "space_group": "R-3m", "property": "plasma frequency and Fermi velocity", "method": {"name": "r²SCAN", "program": "The DFT code and BoltzTraP2 26.3.1", "known_error": "In our tests on 28 metals, its plasma frequencies missed the measured ones by 13% in the median and were mostly too high, most of all in the magnets Fe and FeSn, at 1.7 and 2.6 times the measured."}, "notes": ["BoltzTraP2 interpolated the bands from 290 irreducible k-points. The sums over the Fermi surface are at 300 K, without spin–orbit coupling. The plasma frequency is Drude's, unscreened. All electrons are taken to have one mean free path λ, which isn't calculated. Correlations that make electrons heavier are left out."], "structure": {"cell": {"a": 5.33, "c": 26.64}, "sites": [["La", "3a", 0, 0, 0], ["La", "6c", 0, 0, 0.1369], ["Rh", "6c", 0, 0, 0.3324], ["Rh", "18h", 0.1664, 0.8336, 0.253], ["Pd", "3b", 0, 0, 0.5]], "relaxed_in": "r²SCAN", "starting_structure": "a guess, made by putting other elements into another crystal's structure, and relaxing or resizing it with learned potentials"}, "values": {"plasma_frequency_eV": 3.65, "rms_fermi_velocity_1e5_m_per_s": 3.3, "resistivity_times_mean_free_path_1e-16_ohm_m2": 13.1, "lowest_plasma_frequency_eV": 2.58, "highest_plasma_frequency_eV": 4.09, "resistivity_times_mean_free_path_along_best_axis_1e-16_ohm_m2": 10.7, "resistivity_times_mean_free_path_along_worst_axis_1e-16_ohm_m2": 23.3}, "ground_state": {"method": "r²SCAN", "program": "dft", "energy_above_hull_meV_per_atom": 9, "magnetic_order": "none"}, "notes_on_the_results": {"notes": ["The plasma frequency is 4.09 eV in the ab plane and 2.58 along c, with a root mean square of 3.65. On their own k-mesh, these sums have 0.85 states per eV and atom at the Fermi level.", "The resistivity times λ is 10.7 × 10⁻¹⁶ Ω m² in the ab plane and 23.3 along c, with a harmonic mean of 13.1."]}, "run_times": {"this_property": ["r²SCAN single point with band energies (12 atoms, 242 k-points, bands at 48 k-points): 26 s on 4 vCPUs (AMD EPYC).", "r²SCAN single point with band energies, 4 runs (12 atoms, 242 k-points): from 13 s (bands at 132 k-points) to 30 s (bands at 320 k-points) on 16 vCPUs (AMD EPYC), summing to 94 s.", "BoltzTraP2, band interpolation and Boltzmann transport, 3 runs (12 atoms, 8 bands): from 4 s (48 irreducible k-points) to 5 s (290 irreducible k-points) on 4 vCPUs (AMD EPYC), summing to 13 s.", "Together these used 28 vCPU-minutes."]}}